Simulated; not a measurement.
{"formula": "PdZrTe2", "space_group": "P3m1", "property": "effective masses", "method": {"name": "r²SCAN+rVV10 without spin–orbit coupling or phonons, as the bare bands' conductivity masses, averaged over each edge's carriers at 300 K", "program": "The DFT code and BoltzTraP2 26.3.1"}, "notes": ["A carrier's mass is the harmonic mean over directions.", "The distance to the next band is the least at one k-point, among the states within 0.1 eV of the edge.", "Spin–orbit coupling on its heavy atoms can change the masses markedly.", "The remaining notes are on the crystal's structure and ground state.", "Without spin–orbit coupling, a narrow gap in r²SCAN+rVV10 of a compound of Sb, Te, Hg or Tl can be too wide as well as too narrow."], "caution": "Some of these results are doubtful; see the notes after them.", "values": {"electron_mass_mₑ": 1.1, "electron_masses_by_direction_mₑ": {"in the ab plane": 0.74, "along c": 7.1}, "electron_density_of_states_mass_mₑ": 3.8, "effective_density_of_conduction_states_at_300_K_per_cm3": 1.9e+20, "conduction_bottom_at": "M", "distance_to_the_next_conduction_band_eV": 1.06, "hole_mass_mₑ": 0.35, "hole_masses_by_direction_mₑ": {"in the ab plane": 0.54, "along c": 0.21}, "hole_density_of_states_mass_mₑ": 0.39, "effective_density_of_valence_states_at_300_K_per_cm3": 6e+18, "valence_top_at": "Γ", "distance_to_the_next_valence_band_eV": 0.51}, "structure": {"cell": {"a": 4.295, "c": 7.012}, "sites": [["Pd", "1a", 0, 0, 0], ["Zr", "1b", "1/3", "2/3", 0.1533], ["Te", "1a", 0, 0, 0.3862], ["Te", "1c", "2/3", "1/3", 0.8443]], "relaxed_in": "r²SCAN+rVV10", "starting_structure": "a guess, made by putting other elements into another crystal's structure, and relaxing or resizing it with learned potentials"}, "ground_state": {"method": "r²SCAN+rVV10", "program": "dft", "energy_above_hull_meV_per_atom": 0, "magnetic_order": "none"}, "notes_on_the_results": {"notes": ["The gap of these bands, 0.18 eV, is well under HSE06's with spin–orbit coupling, 0.46, so a light band's mass is probably too light.", "The remaining notes are on the crystal's structure and ground state.", "The crystal's relaxation began in space group Cm with 4 atoms in the primitive cell, and ended within 0.03 Å of the higher symmetry of space group P3m1.", "Learned potentials relaxed some other structures of this formula and put them higher, and DFT didn't calculate them, so one may still be lower."], "on_the_method": {"known_error": "These bands' gap is far from HSE06's, which our tests don't cover, and a light band's mass can then be off by a factor of two or more."}}, "run_times": {"this_property": ["r²SCAN+rVV10 single point with band energies, 2 runs (4 atoms, 180 k-points): 14 s (bands at 124 k-points) and 35 s (bands at 260 k-points) on 4 vCPUs (AMD EPYC).", "r²SCAN+rVV10 single point with band energies, 3 runs (4 atoms, 180 k-points): from 8 s (bands at 303 k-points) to 13 s (bands at 320 k-points) on 16 vCPUs (AMD EPYC), summing to 29 s.", "BoltzTraP2, band interpolation and Boltzmann transport (4 atoms, 2 bands, 647 irreducible k-points): 8 s on 4 vCPUs (AMD EPYC).", "Together these used 12 vCPU-minutes."]}}